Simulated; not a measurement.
{"subject": "Diffusion of Zn along the (20-21)[1-210] symmetric tilt boundary of Ru (hcp)", "series": ["Solutes and the host's own atoms diffusing along the (20-21)[1-210] symmetric tilt boundary of Ru (hcp), in which the moving element changes", "Diffusion of Zn along grain boundaries of Ru (hcp), in which the boundary changes", "Diffusion of Zn along the (20-21)[1-210] symmetric tilt boundary of metals, in which the host changes"], "method": "Plane-wave PAW r²SCAN, at a cutoff of 450 eV, with no spin–orbit coupling, zero-point energy, tunnelling or entropy. The periodic cell has 132 sites and one defect, 8.1 Å from its images. Its size is fixed, as are the atoms at its second boundary, 12.5 Å away. The perfect crystal's cell has 96 sites, and meshes that are about as dense. A learned potential proposed the defect's forms and the hops between them, some of several atoms at once, within about 4.5 Å of the boundary. An optimiser of ours then relaxed on r²SCAN's forces the forms that might be lowest, and the forms and saddles of the lowest routes, aiming at 0.03 eV/Å, on 5 k-points and with a Gaussian smearing of 0.25 eV. Those runs had no spin. It passed by those of the host's hops that the potential, corrected by the case's DFT results, put about 0.3 eV or more under their route's top. Hops in which atoms pass from site to site in a ring round the cell were left out. Each relaxed hop was traced from end to end, in steps that move no atom by more than about 1 Å, so a short one may have no points but its ends and its top. No frequencies were calculated. Each energy is a single point on 33 k-points, with a search for lower electronic states, extrapolated from a smearing of 0.15 eV. There the program solves a few k-points and interpolates to the rest, and the search's trials take a coarser mesh. The other methods are such single points on r²SCAN's deciding structures, on 33 k-points, scaled to their own volume of Ru: PBEsol (360 eV, lengths × 0.9954) and RPBE (360 eV, lengths × 1.0116). Lengths, charges and moments are r²SCAN's. A route is a chain of hops that carries Zn on without end, at least partly along the named direction, and its migration barrier is its highest point over that defect's lowest form. A guest and its vacancy or extra atom travel together, within about half the cell's width, so routes on which they part are left out. Each activation energy counts from the lowest state in its own cell, so where the boundary binds the mover it can have a higher one than the crystal and still carry more. An activation energy adds the cost of forming that defect from the lowest state of Zn in the same cell, with the host's atoms taken from or given to the perfect crystal.", "known_errors": "In random cases without a gap, a second search, twice as hard and on another potential, changed the easiest direction's value by 0.03 eV on average (2% of the mean value), and by over 0.1 eV in 4 of 32, and the other direction's by 0.02 eV on average (1% of the mean value), and by over 0.1 eV in 3 of 32. In tests, mostly of metals' grain boundaries, a new search in a cell of about twice the area changed the easiest direction's value by 0.15 eV on average (8% of the mean value), and by over 0.1 eV in 7 of 12, and the other direction's by 0.13 eV on average (6% of the mean value), and by over 0.1 eV in 3 of 11. One ordered boundary or interface at 0 K isn't a real one, which is more disordered and has many routes.", "lab_check": "This sort missed its lab check, of activation energies in metals. Differences between guests in one metal were off by 0.41 eV, or 148% of their measured size. Differences between metals' self-diffusion were off by 0.50 eV, or 54% of their measured size. Most guests' measurements are of the triple product, which includes segregation, and were compared with the route's top over the guest in the perfect crystal. The median of three of our higher-energy boundaries stood for a polycrystal. Each was taken in its easiest direction, though a real polycrystal needs the harder ones too.", "clean_boundary": {"method": "r²SCAN", "crystal": "hcp", "disorientation_deg": 30.73, "energy_J_m2": 1.03, "excess_volume_A": 0.12, "work_of_separation_J_m2": 5.5, "roomiest_hole_radius_A": 2.03, "roomiest_hole_radius_in_the_bulk_A": 1.89, "repeat_in_coincidence_cells": 1, "found_by": "A search of 1,447 trials on interatomic potentials, ranked by the learned PET-MAD, varied the grains' slide, the boundary's number of atoms and its repeat, at the crystal's composition. r²SCAN relaxed the lowest candidates, and this is the lowest of those that ended soundly, or the simplest that ties with it."}, "in_the_perfect_crystal": [{"defect": "Zn on a site", "searched": {"PET-MAD": {"starts": 5, "forms": 1}, "r²SCAN": {"forms": 1}}, "forms": [{"form": "A", "Zn": {"neighbours_A": {"Ru": [2.67, 2.67, 2.67, 2.67, 2.67, 2.67, 2.72, 2.72, 2.72, 2.72, 2.72, 2.73]}, "next_atom_beyond_those_A": 3.78, "Voronoi_volume_A3": 13.8, "from_the_nearest_Ru_site_A": 0.0, "Bader_charge_e": 0.32}, "over_the_lowest_form_eV": {"r²SCAN": 0.0}}], "lowest_form_over_the_lowest_state_of_Zn_here_eV": {"r²SCAN": 0.0, "PBEsol": 0.0, "RPBE": 0.0}}, {"defect": "Zn in place of Ru, with one Ru vacancy", "searched": {"PET-MAD": {"starts": 40, "forms": 10, "paths": 32}, "r²SCAN": {"forms": 8, "paths": 2, "further_tops_looked_at": 4}}, "forms": [{"form": "A", "Zn": {"neighbours_A": {"Ru": [2.63, 2.63, 2.67, 2.67, 2.69, 2.71, 2.71, 2.71, 2.71, 2.75, 2.75]}, "next_atom_beyond_those_A": 3.73, "Voronoi_volume_A3": 15.0, "from_the_nearest_Ru_site_A": 0.06, "Bader_charge_e": 0.3}, "emptiest_Ru_site_before_it_was_emptied": {"neighbours_A": {"Ru": [2.64, 2.64, 2.64, 2.64, 2.64, 2.64, 2.7, 2.7, 2.7, 2.7, 2.7, 2.7]}, "next_atom_beyond_those_A": 3.78, "Voronoi_volume_A3": 13.5}, "nearest_atom_to_that_site_now_A": 2.58, "Zn_to_that_A": 2.58, "over_the_lowest_form_eV": {"r²SCAN": 0.0}}, {"form": "B", "Zn": {"neighbours_A": {"Ru": [2.65, 2.65, 2.65, 2.65, 2.68, 2.68, 2.69, 2.71, 2.74, 2.75, 2.8]}, "next_atom_beyond_those_A": 3.72, "Voronoi_volume_A3": 15.0, "from_the_nearest_Ru_site_A": 0.05, "Bader_charge_e": 0.29}, "emptiest_Ru_site_before_it_was_emptied": {"neighbours_A": {"Ru": [2.64, 2.64, 2.64, 2.64, 2.64, 2.64, 2.7, 2.7, 2.7, 2.7, 2.7, 2.7]}, "next_atom_beyond_those_A": 3.78, "Voronoi_volume_A3": 13.5}, "nearest_atom_to_that_site_now_A": 2.61, "Zn_to_that_A": 2.65, "over_the_lowest_form_eV": {"r²SCAN": 0.06}}], "lowest_form_over_the_lowest_state_of_Zn_here_eV": {"r²SCAN": 2.55, "PBEsol": 2.76, "RPBE": 2.38}, "main_hops": [{"hop": 1, "between_forms": ["A", "A"], "atoms_that_move_A": [["Zn", 2.51]], "Zn_at_the_top": {"neighbours_A": {"Ru": [2.44, 2.44, 2.44, 2.44]}, "next_atom_beyond_those_A": 2.98, "Voronoi_volume_A3": 17.3, "Bader_charge_e": 0.37}, "top_over_its_two_ends_eV": {"r²SCAN": [0.93, 0.93]}, "top_over_the_lowest_form_eV": {"r²SCAN": 0.93}}, {"hop": 2, "between_forms": ["A", "B"], "atoms_that_move_A": [["Ru", 2.63]], "Ru_at_the_top": {"neighbours_A": {"Ru": [2.43, 2.43, 2.46], "Zn": [2.5]}, "next_atom_beyond_those_A": 2.95, "Voronoi_volume_A3": 17.3, "Bader_charge_e": 0.01}, "top_over_its_two_ends_eV": {"r²SCAN": [2.16, 2.1]}, "top_over_the_lowest_form_eV": {"r²SCAN": 2.16}}], "lowest_route_in_any_direction": {"hops_in_a_repeat": 6, "repeat_A": 4.26, "highest_hop": 2, "migration_barrier_eV": {"r²SCAN": 2.16, "PBEsol": 2.23, "RPBE": 2.02}}}, {"defect": "Zn as an interstitial, or on a site beside an interstitial Ru atom", "not_calculated": "The learned potential put this defect's forms, and any routes that it found, over 1 eV above another's."}], "at_the_boundary": [{"defect": "Zn on a site", "searched": {"PET-MAD": {"starts": 25, "forms": 9}, "r²SCAN": {"forms": 3}}, "forms": [{"form": "A", "Zn": {"height_A": 0.0, "neighbours_A": {"Ru": [2.69, 2.7, 2.7, 2.7, 2.73, 2.73, 2.79, 2.79, 2.82, 2.82, 2.82, 2.82]}, "next_atom_beyond_those_A": 3.82, "Voronoi_volume_A3": 15.1, "from_the_nearest_Ru_site_A": 0.04, "Bader_charge_e": 0.33}, "over_the_lowest_form_eV": {"r²SCAN": 0.0}}], "lowest_form_over_the_lowest_state_of_Zn_here_eV": {"r²SCAN": 0.0, "PBEsol": 0.0, "RPBE": 0.0}}, {"defect": "Zn in place of Ru, with one Ru vacancy", "searched": {"PET-MAD": {"starts": 198, "forms": 177, "paths": 268}, "r²SCAN": {"forms": 23, "paths": 13, "further_tops_looked_at": 7}}, "forms": [{"form": "A", "Zn": {"height_A": 0.03, "neighbours_A": {"Ru": [2.68, 2.72, 2.72, 2.74, 2.74, 2.75, 2.75, 2.78, 2.78, 2.8, 2.82]}, "next_atom_beyond_those_A": 3.77, "Voronoi_volume_A3": 15.7, "from_the_nearest_Ru_site_A": 0.08, "Bader_charge_e": 0.28}, "emptiest_Ru_site_before_it_was_emptied": {"height_A": 1.18, "neighbours_A": {"Ru": [2.35, 2.59, 2.59, 2.62, 2.62, 2.66, 2.66, 2.7, 2.7, 2.73]}, "next_atom_beyond_those_A": 3.58, "Voronoi_volume_A3": 13.9}, "nearest_atom_to_that_site_now_A": 2.06, "Zn_to_that_A": 2.65, "over_the_lowest_form_eV": {"r²SCAN": 0.0}}, {"form": "B", "Zn": {"height_A": 0.34, "neighbours_A": {"Ru": [2.65, 2.71, 2.71, 2.85, 2.85, 2.99, 2.99, 3.08, 3.08, 3.11, 3.11, 3.34, 3.35]}, "next_atom_beyond_those_A": 3.58, "Voronoi_volume_A3": 18.4, "from_the_nearest_Ru_site_A": 0.85, "Bader_charge_e": 0.39}, "emptiest_Ru_site_before_it_was_emptied": {"height_A": 1.18, "neighbours_A": {"Ru": [2.35, 2.59, 2.59, 2.62, 2.62, 2.66, 2.66, 2.7, 2.7, 2.73]}, "next_atom_beyond_those_A": 3.58, "Voronoi_volume_A3": 13.9}, "nearest_atom_to_that_site_now_A": 1.52, "Zn_to_that_A": 1.52, "over_the_lowest_form_eV": {"r²SCAN": 0.01}}, {"form": "C", "Zn": {"height_A": 1.27, "neighbours_A": {"Ru": [2.43, 2.56, 2.57, 2.61, 2.61, 2.62, 2.66, 2.72, 2.82]}, "next_atom_beyond_those_A": 3.47, "Voronoi_volume_A3": 15.0, "from_the_nearest_Ru_site_A": 0.12, "Bader_charge_e": 0.24}, "emptiest_Ru_site_before_it_was_emptied": {"height_A": 1.18, "neighbours_A": {"Ru": [2.35, 2.59, 2.59, 2.62, 2.62, 2.66, 2.66, 2.7, 2.7, 2.73]}, "next_atom_beyond_those_A": 3.58, "Voronoi_volume_A3": 13.9}, "nearest_atom_to_that_site_now_A": 2.15, "Zn_to_that_A": 2.64, "over_the_lowest_form_eV": {"r²SCAN": 0.33}}, {"form": "D", "Zn": {"height_A": 1.26, "neighbours_A": {"Ru": [2.43, 2.57, 2.58, 2.59, 2.61, 2.62, 2.63, 2.72, 2.75, 2.77]}, "next_atom_beyond_those_A": 3.6, "Voronoi_volume_A3": 13.9, "from_the_nearest_Ru_site_A": 0.09, "Bader_charge_e": 0.22}, "emptiest_Ru_site_before_it_was_emptied": {"height_A": 1.18, "neighbours_A": {"Ru": [2.35, 2.59, 2.59, 2.62, 2.62, 2.66, 2.66, 2.7, 2.7, 2.73]}, "next_atom_beyond_those_A": 3.58, "Voronoi_volume_A3": 13.9}, "nearest_atom_to_that_site_now_A": 2.11, "Zn_to_that_A": 3.63, "over_the_lowest_form_eV": {"r²SCAN": 0.48}}, {"form": "E", "Zn": {"height_A": 2.2, "neighbours_A": {"Ru": [2.64, 2.65, 2.65, 2.65, 2.69, 2.69, 2.73, 2.73, 2.74, 2.74, 2.8]}, "next_atom_beyond_those_A": 3.75, "Voronoi_volume_A3": 15.0, "from_the_nearest_Ru_site_A": 0.04, "Bader_charge_e": 0.28}, "emptiest_Ru_site_before_it_was_emptied": {"height_A": 1.33, "neighbours_A": {"Ru": [2.62, 2.62, 2.63, 2.64, 2.65, 2.65, 2.66, 2.66, 2.66, 2.7, 2.7]}, "next_atom_beyond_those_A": 3.62, "Voronoi_volume_A3": 13.9}, "nearest_atom_to_that_site_now_A": 2.57, "Zn_to_that_A": 2.61, "over_the_lowest_form_eV": {"r²SCAN": 0.66}}, {"form": "F", "Zn": {"height_A": 1.33, "neighbours_A": {"Ru": [2.64, 2.65, 2.65, 2.65, 2.65, 2.67, 2.71, 2.71, 2.74, 2.74]}, "next_atom_beyond_those_A": 3.64, "Voronoi_volume_A3": 15.5, "from_the_nearest_Ru_site_A": 0.07, "Bader_charge_e": 0.27}, "emptiest_Ru_site_before_it_was_emptied": {"height_A": 2.2, "neighbours_A": {"Ru": [2.63, 2.63, 2.64, 2.64, 2.64, 2.66, 2.66, 2.7, 2.7, 2.72, 2.72, 2.75]}, "next_atom_beyond_those_A": 3.77, "Voronoi_volume_A3": 13.5}, "nearest_atom_to_that_site_now_A": 2.56, "Zn_to_that_A": 2.57, "over_the_lowest_form_eV": {"r²SCAN": 0.79}}, {"form": "G", "Zn": {"height_A": 1.39, "neighbours_A": {"Ru": [2.64, 2.65, 2.65, 2.66, 2.66, 2.69, 2.69, 2.69, 2.71, 2.74]}, "next_atom_beyond_those_A": 3.69, "Voronoi_volume_A3": 15.5, "from_the_nearest_Ru_site_A": 0.08, "Bader_charge_e": 0.27}, "emptiest_Ru_site_before_it_was_emptied": {"height_A": 3.52, "neighbours_A": {"Ru": [2.64, 2.64, 2.64, 2.65, 2.65, 2.66, 2.66, 2.66, 2.7, 2.7, 2.73, 2.73]}, "next_atom_beyond_those_A": 3.72, "Voronoi_volume_A3": 13.5}, "nearest_atom_to_that_site_now_A": 2.58, "Zn_to_that_A": 2.58, "over_the_lowest_form_eV": {"r²SCAN": 1.07}}], "lowest_form_over_the_lowest_state_of_Zn_here_eV": {"r²SCAN": 1.81, "PBEsol": 1.89, "RPBE": 1.61}, "main_hops": [{"hop": 1, "between_forms": ["C", "C"], "atoms_that_move_A": [["Zn", 2.58]], "Zn_at_the_top": {"height_A": 0.96, "neighbours_A": {"Ru": [2.4, 2.49, 2.49, 2.5, 2.54, 2.8, 2.8]}, "next_atom_beyond_those_A": 3.36, "Voronoi_volume_A3": 16.3, "Bader_charge_e": 0.27}, "top_over_its_two_ends_eV": {"r²SCAN": [0.38, 0.38]}, "top_over_the_lowest_form_eV": {"r²SCAN": 0.71}}, {"hop": 2, "between_forms": ["B", "D"], "atoms_that_move_A": [["Ru", 2.7], ["Zn", 0.93]], "Zn_at_the_top": {"height_A": 1.01, "neighbours_A": {"Ru": [2.51, 2.6, 2.64, 2.64, 2.65, 2.67, 2.73, 2.74, 2.82, 2.91]}, "next_atom_beyond_those_A": 3.42, "Voronoi_volume_A3": 15.4, "Bader_charge_e": 0.31}, "top_over_its_two_ends_eV": {"r²SCAN": [1.28, 0.81]}, "top_over_the_lowest_form_eV": {"r²SCAN": 1.29}}, {"hop": 3, "between_forms": ["E", "F"], "atoms_that_move_A": [["Zn", 2.54]], "Zn_at_the_top": {"height_A": 1.79, "neighbours_A": {"Ru": [2.43, 2.43, 2.44, 2.44]}, "next_atom_beyond_those_A": 2.98, "Voronoi_volume_A3": 17.4, "Bader_charge_e": 0.35}, "top_over_its_two_ends_eV": {"r²SCAN": [1.0, 0.87]}, "top_over_the_lowest_form_eV": {"r²SCAN": 1.65}}, {"hop": 4, "between_forms": ["one that isn't listed", "one that isn't listed"], "atoms_that_move_A": [["Ru", 2.59]], "Ru_at_the_top": {"height_A": 0.64, "neighbours_A": {"Ru": [2.38, 2.39, 2.46, 2.66, 2.76, 2.88, 2.88]}, "next_atom_beyond_those_A": 3.12, "Voronoi_volume_A3": 17.1, "Bader_charge_e": 0.05}, "top_over_the_lowest_form_eV": {"r²SCAN": 2.68}}, {"hop": 5, "between_forms": ["F", "G"], "atoms_that_move_A": [["Ru", 2.71]], "Ru_at_the_top": {"height_A": 2.83, "neighbours_A": {"Ru": [2.45, 2.46, 2.53], "Zn": [2.52]}, "next_atom_beyond_those_A": 2.83, "Voronoi_volume_A3": 17.2, "Bader_charge_e": -0.0}, "top_over_its_two_ends_eV": {"r²SCAN": [1.92, 1.64]}, "top_over_the_lowest_form_eV": {"r²SCAN": 2.7}}], "lowest_route_along_[1-210]": {"hops_in_a_repeat": 5, "repeat_A": {"[1-210]": 2.7, "[10-1-4]": 0.0}, "highest_hop": 2, "migration_barrier_eV": {"r²SCAN": 1.29, "PBEsol": 1.4, "RPBE": 1.29}}, "lowest_route_along_[10-1-4]": {"hops_in_a_repeat": 16, "repeat_A": {"[1-210]": 1.35, "[10-1-4]": 8.84}, "highest_hop": 5, "migration_barrier_eV": {"r²SCAN": 2.7, "PBEsol": 2.88, "RPBE": 2.63}}}, {"defect": "Zn as an interstitial, or on a site beside an interstitial Ru atom", "not_calculated": "The learned potential put this defect's forms, and any routes that it found, over 1 eV above another's."}], "result": {"in the perfect crystal": {"carried_in_r²SCAN_by": "Zn in place of Ru, with one Ru vacancy", "activation_energy_eV": {"r²SCAN": 4.71, "PBEsol": 4.98, "RPBE": 4.4}}, "along [1-210]": {"carried_in_r²SCAN_by": "Zn in place of Ru, with one Ru vacancy", "activation_energy_eV": {"r²SCAN": 3.11, "PBEsol": 3.29, "RPBE": 2.9}}, "along [10-1-4]": {"carried_in_r²SCAN_by": "Zn in place of Ru, with one Ru vacancy", "activation_energy_eV": {"r²SCAN": 4.52, "PBEsol": 4.76, "RPBE": 4.24}}, "easiest_top_over_the_lowest_state_in_the_perfect_crystal_eV": {"r²SCAN": 2.36, "PBEsol": 2.54, "RPBE": 2.18}, "easiest_direction_less_the_perfect_crystal_eV": {"r²SCAN": -1.61, "PBEsol": -1.7, "RPBE": -1.5}, "with_the_segregation_energy_counted": {"about": "That difference plus the segregation energy is the change in the activation energy of the flux of Zn, while it's dilute and in equilibrium with the perfect crystal. A strongly bound one soon fills its sites, and then gains less.", "easiest_direction_less_the_perfect_crystal_eV": {"r²SCAN": -2.36, "PBEsol": -2.44, "RPBE": -2.23}, "agreement": "The methods agree on the sign. In r²SCAN, PBEsol and RPBE that flux has a lower activation energy along the boundary. They span 0.21 eV, or 9% of the largest."}, "log10_rates": {"about": "The common logarithm of (kT/h) exp(−E/kT), per second, with that activation energy as E. The prefactor is assumed, and entropies and correlation are left out, so it may be off by a few powers of ten.", "at_100_C": {"easiest direction": {"r²SCAN": -29.1, "PBEsol": -31.5, "RPBE": -26.3, "spread": 5.2}, "perfect crystal": {"r²SCAN": -50.7, "PBEsol": -54.4, "RPBE": -46.5, "spread": 7.9}}, "at_400_C": {"easiest direction": {"r²SCAN": -10.1, "PBEsol": -11.5, "RPBE": -8.6, "spread": 2.9}, "perfect crystal": {"r²SCAN": -22.1, "PBEsol": -24.1, "RPBE": -19.8, "spread": 4.3}}}}, "structures": {"of": "Zn in place of Ru, with one Ru vacancy, at the boundary, relaxed in r²SCAN", "cell_A": [[8.1123, 0.0, 0.0], [-4.0562, 8.8405, 0.0], [0.0, 0.0, 25.0707]], "boundary_at_z_A": 12.54, "symbols": "Ru Ru Ru Ru Ru Ru Ru Ru Ru Ru Ru Ru Ru Ru Ru Ru Ru Ru Ru Ru Ru Ru Ru Ru Ru Ru Ru Ru Ru Ru Ru Ru Ru Ru Ru Ru Ru Ru Ru Ru Ru Ru Ru Ru Ru Ru Ru Ru Ru Ru Ru Ru Ru Ru Ru Ru Ru Ru Ru Ru Ru Ru Ru Ru Ru Ru Ru Ru Ru Ru Ru Ru Ru Ru Ru Ru Ru Ru Ru Ru Ru Ru Ru Ru Ru Ru Ru Ru Ru Ru Ru Ru Ru Ru Ru Ru Ru Ru Ru Ru Ru Ru Ru Ru Ru Ru Ru Ru Ru Ru Ru Ru Ru Ru Ru Ru Ru Ru Ru Ru Ru Ru Ru Ru Ru Ru Ru Ru Ru Ru Zn", "lowest_form_A": [[1.35, 8.22, 0.0], [1.35, 1.65, 0.0], [1.35, 4.11, 1.18], [0.0, 6.35, 1.33], [0.0, 6.35, 23.74], [1.35, 4.11, 23.9], [4.06, 8.22, 0.0], [4.06, 1.65, 0.0], [4.06, 4.11, 1.18], [2.7, 6.35, 1.33], [2.7, 6.35, 23.74], [4.06, 4.11, 23.9], [6.76, 8.22, 0.0], [6.76, 1.65, 0.0], [6.76, 4.11, 1.18], [5.41, 6.35, 1.33], [5.41, 6.35, 23.74], [6.76, 4.11, 23.9], [1.35, 0.01, 2.21], [0.0, 2.25, 2.38], [-0.0, 4.72, 3.4], [1.35, 7.0, 3.52], [-0.0, 0.62, 4.49], [1.36, 2.87, 4.67], [1.35, 5.36, 5.62], [0.0, 7.62, 5.82], [1.35, 1.24, 6.74], [0.0, 3.5, 6.92], [-0.0, 5.97, 7.9], [1.35, 8.24, 8.08], [-0.0, 1.86, 9.03], [1.34, 4.13, 9.17], [1.33, 6.6, 10.16], [-0.0, 8.88, 10.33], [1.3, 2.53, 11.25], [-0.0, 0.6, 12.54], [-0.0, 4.59, 13.42], [1.36, 2.46, 13.86], [-0.0, 8.84, 14.74], [1.34, 6.55, 14.88], [1.34, 4.1, 15.86], [-0.0, 1.82, 16.04], [1.35, 8.21, 17.0], [-0.0, 5.96, 17.16], [0.0, 3.47, 18.13], [1.35, 1.22, 18.33], [0.0, 7.6, 19.26], [1.35, 5.34, 19.44], [1.35, 2.85, 20.4], [-0.0, 0.6, 20.58], [1.35, 6.99, 21.54], [-0.0, 4.71, 21.67], [-0.0, 2.24, 22.7], [1.35, 0.0, 22.86], [4.05, 0.01, 2.21], [2.7, 2.25, 2.38], [2.7, 4.72, 3.4], [4.06, 7.0, 3.53], [2.7, 0.62, 4.49], [4.06, 2.87, 4.67], [4.05, 5.36, 5.63], [2.7, 7.62, 5.82], [4.05, 1.24, 6.75], [2.69, 3.51, 6.96], [2.69, 6.0, 7.9], [4.06, 8.24, 8.06], [2.7, 1.87, 9.04], [4.06, 4.14, 9.17], [4.05, 6.63, 10.16], [2.7, 8.85, 10.34], [4.05, 2.49, 11.22], [2.7, 4.74, 11.35], [2.66, 0.64, 12.54], [2.72, 7.18, 12.53], [2.72, 4.71, 13.69], [4.05, 2.46, 13.86], [2.69, 8.8, 14.74], [4.05, 6.56, 14.9], [4.06, 4.1, 15.91], [2.7, 1.84, 16.06], [4.06, 8.2, 17.01], [2.68, 5.96, 17.16], [2.7, 3.48, 18.13], [4.05, 1.22, 18.33], [2.7, 7.6, 19.25], [4.05, 5.34, 19.44], [4.06, 2.86, 20.4], [2.7, 0.6, 20.58], [4.06, 6.99, 21.54], [2.7, 4.71, 21.67], [2.7, 2.25, 22.7], [4.05, -0.0, 22.86], [6.76, 0.01, 2.21], [5.41, 2.25, 2.38], [5.41, 4.72, 3.4], [6.76, 7.0, 3.52], [5.4, 0.62, 4.49], [6.76, 2.87, 4.67], [6.76, 5.36, 5.62], [5.41, 7.62, 5.82], [6.76, 1.24, 6.75], [5.42, 3.51, 6.96], [5.42, 6.0, 7.9], [6.76, 8.24, 8.08], [5.41, 1.87, 9.04], [6.78, 4.13, 9.17], [6.78, 6.6, 10.16], [5.42, 8.86, 10.34], [6.8, 2.53, 11.25], [5.42, 4.74, 11.35], [5.44, 0.64, 12.54], [5.39, 7.18, 12.53], [5.39, 4.71, 13.7], [6.75, 2.46, 13.86], [5.42, 8.8, 14.74], [6.77, 6.55, 14.88], [6.78, 4.1, 15.86], [5.41, 1.84, 16.05], [6.76, 8.21, 17.0], [5.42, 5.96, 17.16], [5.42, 3.48, 18.13], [6.76, 1.22, 18.33], [5.41, 7.59, 19.25], [6.76, 5.34, 19.44], [6.76, 2.85, 20.4], [5.41, 0.6, 20.58], [6.76, 6.99, 21.54], [5.41, 4.71, 21.67], [5.41, 2.25, 22.7], [6.76, 0.0, 22.86], [-0.0, 7.11, 12.51]], "top_of_the_easiest_route_A": [[1.35, 8.22, 0.0], [1.35, 1.65, 0.0], [1.35, 4.11, 1.18], [0.0, 6.35, 1.33], [0.0, 6.35, 23.74], [1.35, 4.11, 23.9], [4.06, 8.22, 0.0], [4.06, 1.65, 0.0], [4.06, 4.11, 1.18], [2.7, 6.35, 1.33], [2.7, 6.35, 23.74], [4.06, 4.11, 23.9], [6.76, 8.22, 0.0], [6.76, 1.65, 0.0], [6.76, 4.11, 1.18], [5.41, 6.35, 1.33], [5.41, 6.35, 23.74], [6.76, 4.11, 23.9], [1.35, -0.0, 2.21], [0.0, 2.24, 2.37], [0.0, 4.71, 3.4], [1.35, 6.99, 3.53], [0.0, 0.61, 4.49], [1.36, 2.86, 4.67], [1.36, 5.34, 5.63], [0.01, 7.6, 5.82], [1.36, 1.22, 6.74], [0.02, 3.48, 6.94], [0.01, 5.95, 7.9], [1.36, 8.21, 8.08], [0.01, 1.85, 9.03], [1.38, 4.12, 9.19], [1.36, 6.58, 10.21], [0.01, 8.78, 10.37], [1.34, 2.47, 11.24], [0.01, 0.6, 12.54], [0.04, 7.14, 12.57], [1.32, 2.41, 13.88], [-0.02, 8.86, 14.73], [1.32, 6.69, 14.93], [1.34, 4.13, 15.9], [-0.02, 1.86, 16.05], [1.34, 8.27, 17.04], [-0.01, 5.98, 17.17], [-0.0, 3.5, 18.13], [1.34, 1.23, 18.33], [-0.01, 7.62, 19.26], [1.34, 5.36, 19.45], [1.35, 2.87, 20.4], [-0.01, 0.62, 20.58], [1.35, 7.0, 21.55], [-0.01, 4.72, 21.67], [-0.0, 2.25, 22.69], [1.35, 0.01, 22.86], [4.06, -0.0, 2.21], [2.71, 2.24, 2.37], [2.71, 4.71, 3.4], [4.06, 6.99, 3.53], [2.71, 0.6, 4.49], [4.06, 2.86, 4.67], [4.06, 5.34, 5.63], [2.71, 7.6, 5.82], [4.06, 1.21, 6.75], [2.7, 3.49, 6.95], [2.72, 5.97, 7.89], [4.07, 8.22, 8.07], [2.72, 1.83, 9.04], [4.08, 4.1, 9.15], [4.06, 6.59, 10.18], [2.71, 8.81, 10.34], [4.06, 2.45, 11.2], [2.81, 4.7, 11.43], [2.68, 0.62, 12.54], [2.7, 7.2, 12.52], [1.57, 4.81, 13.4], [3.99, 2.52, 13.83], [2.69, 8.85, 14.74], [4.0, 6.57, 14.85], [4.03, 4.14, 15.89], [2.68, 1.86, 16.04], [4.04, 8.21, 17.0], [2.69, 5.98, 17.18], [2.68, 3.5, 18.13], [4.04, 1.24, 18.33], [2.7, 7.62, 19.26], [4.05, 5.35, 19.44], [4.05, 2.87, 20.4], [2.7, 0.62, 20.58], [4.05, 7.0, 21.54], [2.7, 4.72, 21.67], [2.7, 2.25, 22.69], [4.05, 0.0, 22.86], [6.76, -0.0, 2.21], [5.41, 2.24, 2.38], [5.41, 4.71, 3.4], [6.76, 6.99, 3.53], [5.41, 0.61, 4.49], [6.76, 2.86, 4.67], [6.77, 5.34, 5.63], [5.42, 7.6, 5.82], [6.77, 1.22, 6.74], [5.43, 3.49, 6.94], [5.42, 5.97, 7.89], [6.77, 8.21, 8.07], [5.42, 1.83, 9.02], [6.77, 4.11, 9.16], [6.76, 6.58, 10.19], [5.42, 8.82, 10.34], [6.76, 2.43, 11.2], [5.38, 4.7, 11.38], [5.4, 0.64, 12.55], [5.42, 7.18, 12.55], [5.4, 4.73, 13.73], [6.78, 2.49, 13.85], [5.39, 8.75, 14.75], [6.78, 6.58, 14.86], [6.76, 4.14, 15.88], [5.39, 1.87, 16.02], [6.75, 8.22, 17.0], [5.4, 5.98, 17.18], [5.4, 3.51, 18.09], [6.75, 1.24, 18.33], [5.4, 7.62, 19.26], [6.74, 5.35, 19.44], [6.75, 2.87, 20.4], [5.4, 0.62, 20.58], [6.76, 7.0, 21.54], [5.4, 4.72, 21.67], [5.4, 2.25, 22.69], [6.76, 0.0, 22.86], [-0.1, 4.68, 11.52]]}, "run_times": ["search for forms and paths on the learned potential PET-MAD, 15 runs (95 to 132 atoms): 2 to 3,648 s each on 8 vCPUs (AMD EPYC, Intel Xeon).", "search for forms and paths on the learned potential PET-MAD, 2 runs (131 to 133 atoms): 765 to 4,867 s each on 16 vCPUs (AMD EPYC, Intel Xeon).", "force constants on the learned potential PET-MAD, from which DFT's optimiser starts, 12 runs (131 to 132 atoms): 35 to 212 s each on 8 vCPUs (AMD EPYC, Intel Xeon).", "r²SCAN relaxations of forms, paths and saddles in the DFT code, 13 runs (131 to 132 atoms): 13 to 124 s each on one H100.", "r²SCAN single point, with a search for lower electronic states, in the DFT code, 13 runs (131 to 132 atoms): 44 to 73 s each on one H100.", "PBEsol stresses of the perfect crystal, for its lattice, in the DFT code (2 atoms): 13 s on 16 vCPUs (AMD EPYC).", "PBEsol single point, with a search for lower electronic states, in the DFT code, 6 runs (131 to 132 atoms): 22 to 25 s each on one H100.", "RPBE stresses of the perfect crystal, for its lattice, in the DFT code (2 atoms): 13 s on 16 vCPUs (AMD EPYC).", "RPBE single point, with a search for lower electronic states, in the DFT code, 6 runs (131 to 132 atoms): 22 to 32 s each on one H100.", "r²SCAN single point, with a search for lower electronic states, in the DFT code (132 atoms): 42 s on one H200.", "PBEsol single point, with a search for lower electronic states, in the DFT code (132 atoms): 19 s on one H200.", "RPBE single point, with a search for lower electronic states, in the DFT code (132 atoms): 22 s on one H200.", "r²SCAN relaxations of forms, paths and saddles in the DFT code, 10 runs (95 to 96 atoms): 195 to 823 s each on 8 vCPUs (AMD EPYC 9755, Intel Xeon).", "r²SCAN single point, with a search for lower electronic states, in the DFT code, 6 runs (95 to 96 atoms): 676 to 1,959 s each on 8 vCPUs (AMD EPYC, AMD EPYC 9755).", "PBEsol single point, with a search for lower electronic states, in the DFT code, 4 runs (95 to 96 atoms): 238 to 548 s each on 8 vCPUs (AMD EPYC, AMD EPYC 9755, Intel Xeon).", "RPBE single point, with a search for lower electronic states, in the DFT code, 4 runs (95 to 96 atoms): 251 to 640 s each on 8 vCPUs (AMD EPYC, AMD EPYC 9755, Intel Xeon)."]}